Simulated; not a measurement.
{"material": "R-3m Cs₂O(10-14) on P2₁/c HfO₂(111)", "family": "junctions of semiconductors and insulators", "design": {"substrate": "HfO2", "film": "Cs2O", "fit": 1}, "method": "One abrupt interface between two stoichiometric slabs in vacuum, at 0 K, with the film strained to the substrate. Indices are on the axes of each space group's standard setting. Each crystal was relaxed beforehand in r²SCAN+rVV10 in VASP. The learned potential PET-MAD ranked its faces and endings, and with D3 chose the arrangement, and but for magnetic metals and some other magnets set the film's thinning and inner displacements and each slab's far face, which DFT holds as they are. r²SCAN+rVV10 in our DFT code (PAW, 480 eV, dipole correction) relaxed up to 6 Å on each side of the interface, and the same atoms of each slab alone, for up to three pairs of endings. The values are those of the pair with the highest work of separation less the cost of its two cuts, which is the potential's less what the bare slabs gain in DFT. Band edges are those of the unstrained bulk crystals in HSE06, plus any spin–orbit shift from r²SCAN in VASP, lined up by the atoms' potentials in each slab's middle, and followed to the interface along any field there.", "check_against_measurements": {"summary": "The valence offsets were compared with published measurements on 103 pairs, whatever face was measured, and the conduction offsets on 40, many of them derived from measured gaps. They were 0.91 and 0.93 eV off (root mean square). Half of the valence offsets were within 0.38 eV, but 19 missed by over 1 eV, and the worst by 3.9 eV. Sorted afterwards, those with a face that is said to be made neutral by a partly filled plane, or with a warning of a field, did no better than predicting no change, and those with a gap of over 6 eV were about 1.2 eV off. The work and the dipole are unchecked. About a fifth of the library was added after this comparison: most of its magnets, ordered alloys and semimetals, every crystal of over 24 atoms, and those with Pr, Nd or a noble gas.", "properties": {"valence offset": {"bar": "missed, with a mean error in a change of 0.92 eV, against a bar of 0.35 and 1.76 for predicting no change", "least_change_taken_as_resolved": "0.95 eV"}, "conduction offset": {"bar": "missed, with a mean error in a change of 0.70 eV, against a bar of 0.35 and 1.42 for predicting no change", "least_change_taken_as_resolved": "0.95 eV"}}}, "known_limit": "Our DFT code often warns that a k-mesh, which is shifted off Γ, lacks the crystal's symmetry. For 107 bulk crystals with that warning, the HSE06 gaps were within 0.1 eV of VASP's. Its effect on the slabs is untested.", "warnings": ["Nothing tests how far the two crystals would react in time, or whether this interface could be grown. Other faces, endings or oxygen contents can give very different values."], "caution": "Some of these results are doubtful; see the notes after them.", "substrate": {"formula": "HfO2", "space_group": "P2_1/c", "lattice_lengths_A": [5.093, 5.17, 5.267], "face": "(111)", "cells_in_the_ending": 1, "outer_planes_before_relaxing": "O₂, O₂ at 0.6 Å, Hf₃ at 1.1 Å, Hf at 1.3 Å", "on_the_relaxed_bare_face": "each element's outermost atom lies at a depth of 0.0 Å for O and 0.9 Å for Hf", "hse06_gap_eV": 5.67, "r2scan_rvv10_gap_without_spin_orbit_coupling_eV": 4.57, "spin_orbit_coupling_included": true, "bare_ionisation_energy_eV": 8.06, "bare_electron_affinity_eV": 2.39}, "film": {"formula": "Cs2O", "space_group": "R-3m", "lattice_lengths_A": [4.155, 4.155, 19.272], "face": "(10-14)", "cells_in_the_ending": 1, "outer_planes_before_relaxing": "Cs₂O, Cs₂O at 2.9 Å", "on_the_relaxed_bare_face": "each element's outermost atom lies at a depth of 0.0 Å for Cs and 0.6 Å for O", "note": "The lattice lengths are the unstrained crystal's, and the bare levels the strained film's.", "hse06_gap_eV": 2.27, "r2scan_rvv10_gap_without_spin_orbit_coupling_eV": 1.58, "spin_orbit_coupling_included": true, "bare_ionisation_energy_eV": 2.66, "bare_electron_affinity_eV": 0.39}, "fit": "3 cells of Cs₂O(10-14) on 2 of HfO₂(111), with [20-2-1] along [10-1], in 97.4 Å² and 231 atoms; the film is strained by −0.4% and −2.2% in the plane and +1.4% along its normal", "values": {"valence_offset_eV": 2.71, "conduction_offset_eV": -0.69, "work_of_separation_J_per_m2": 0.88, "shortest_distance_across_A": 1.88, "interface_dipole_eV": -2.69, "alignment": "straddling (type I), with the lower conduction edge in Cs₂O and the higher valence edge in Cs₂O"}, "standard_errors": {}, "definitions": {"valence_offset_eV": "The film's valence edge less the substrate's.", "conduction_offset_eV": "The film's conduction edge less the substrate's.", "work_of_separation_J_per_m2": "The energy to part the interface into two relaxed slabs, with the film still strained.", "shortest_distance_across_A": "The shortest distance between an atom of the substrate and one of the film.", "interface_dipole_eV": "How far joining raises the film's levels against the substrate's, from where a common vacuum level puts them."}, "search": ["the learned potential PET-MAD, with D3's dispersion, relaxed 32 placings, and has a work of separation of 0.57 J/m² for this one", "HfO₂ ends, before relaxing and in one cell of its face, in O₂, O₂ at 0.6 Å, Hf₃ at 1.1 Å, Hf at 1.3 Å", "Cs₂O ends, before relaxing and in one cell of its face, in Cs₂O, Cs₂O at 2.9 Å"], "other_endings": [], "bonding": "shortest distance across 1.88 Å (O–Hf, the film's atom first); contacts within 1.17 times their covalent radii and 0.7 Å of both atoms' shortest: O–Hf 1.0 per nm² at 1.88 Å, Cs–O 8.2 per nm² at 2.91–3.41 Å", "structure": {"cell_A": [[4.178, 6.707, 0.0], [-10.337, 6.707, 0.0], [0.0, 0.0, 53.76]], "symbols": "O O O O Hf Hf Hf Hf O O O O O O O O Hf Hf Hf Hf O O O O O O O O Hf Hf Hf Hf O O O O O O O O Hf Hf Hf Hf O O O O O O O O Hf Hf Hf Hf O O O O O O O O Hf Hf Hf Hf O O O O O O O O Hf Hf Hf Hf O O O O O O O O Hf Hf Hf Hf O O O O O O O O Hf Hf Hf Hf O O O O O O O O Hf Hf Hf Hf O O O O O O O O Hf Hf Hf Hf O O O O O O O O Hf Hf Hf Hf O O O O O O O O Hf Hf Hf Hf O O O O O O O O Hf Hf Hf Hf O O O O Cs O Cs Cs O Cs Cs O Cs Cs O Cs Cs O Cs Cs O Cs Cs O Cs Cs O Cs Cs O Cs Cs O Cs Cs O Cs Cs O Cs Cs O Cs Cs O Cs Cs O Cs Cs O Cs Cs O Cs Cs O Cs Cs O Cs Cs O Cs Cs O Cs", "substrate_atoms": 168, "positions_from_the_learned_potential_A": [[-4.29, 8.12, 7.03], [-7.19, 8.81, 7.29], [-2.01, 6.27, 7.35], [1.47, 5.43, 7.55], [3.31, 6.42, 7.98], [-7.52, 6.84, 8.04], [-5.31, 9.34, 8.22], [1.73, 3.39, 8.31], [-6.69, 10.98, 8.63], [-0.32, 3.4, 8.68], [-5.61, 7.57, 9.16], [-8.55, 8.25, 9.29], [-0.54, 5.86, 9.81], [3.81, 6.52, 10.01], [1.66, 4.09, 10.24], [-5.29, 9.81, 10.43], [-0.35, 4.08, 10.75], [-6.78, 11.27, 10.87], [-8.84, 7.26, 11.03], [-4.97, 7.73, 11.14], [-0.0, 2.0, 11.47], [-6.95, 7.68, 11.66], [-1.89, 5.28, 11.87], [2.54, 5.98, 12.13], [-7.28, 10.24, 12.58], [0.25, 4.25, 12.84], [-5.04, 8.6, 13.07], [-8.91, 7.53, 13.25], [-7.01, 8.5, 13.61], [-0.06, 2.28, 13.7], [2.09, 4.95, 13.85], [-1.29, 5.45, 13.93], [0.61, 6.42, 14.29], [-6.34, 12.05, 14.47], [1.79, 2.99, 14.7], [-1.02, 3.71, 14.96], [-0.51, 1.23, 15.39], [-6.41, 8.66, 15.65], [-1.35, 6.31, 15.88], [2.04, 5.24, 16.06], [-6.4, 12.91, 16.42], [0.55, 6.7, 16.51], [-4.56, 9.37, 16.66], [-7.94, 9.86, 16.74], [-6.05, 10.83, 17.1], [0.42, 3.05, 17.28], [-4.86, 7.41, 17.51], [-7.68, 8.12, 17.77], [0.09, 5.65, 18.2], [-2.72, 6.36, 18.46], [2.33, 4.02, 18.69], [-4.62, 9.65, 18.87], [0.36, 3.91, 19.23], [-6.11, 11.11, 19.32], [-8.13, 7.07, 19.47], [-4.26, 7.56, 19.55], [0.72, 1.83, 19.91], [-6.23, 7.46, 20.09], [-1.18, 5.11, 20.32], [3.27, 5.83, 20.58], [-6.56, 10.09, 21.06], [0.96, 4.07, 21.31], [-4.31, 8.38, 21.53], [-8.19, 7.35, 21.72], [-6.29, 8.34, 22.01], [0.66, 2.1, 22.11], [2.77, 4.8, 22.27], [-0.58, 5.28, 22.37], [1.27, 6.26, 22.75], [-5.67, 11.95, 22.94], [-7.83, 9.54, 23.17], [-0.39, 3.5, 23.35], [0.34, 1.1, 23.88], [-5.65, 8.5, 24.03], [-0.61, 5.96, 24.53], [2.67, 5.08, 24.56], [-2.66, 5.96, 24.84], [1.29, 6.71, 24.91], [-0.68, 2.51, 25.08], [-7.33, 9.65, 25.19], [-5.49, 10.63, 25.66], [1.06, 3.06, 25.86], [-4.08, 7.23, 25.89], [-6.98, 7.94, 26.14], [-1.21, 1.41, 7.03], [0.07, 8.81, 7.29], [-9.27, 6.27, 7.35], [-5.79, 5.43, 7.55], [-3.95, 6.42, 7.98], [-0.26, 6.84, 8.04], [-2.23, 2.63, 8.22], [-1.34, 10.1, 8.31], [-3.61, 4.27, 8.63], [-3.4, 10.11, 8.68], [1.65, 7.57, 9.16], [-1.29, 8.25, 9.29], [-7.8, 5.86, 9.81], [-3.44, 6.52, 10.01], [-5.6, 4.09, 10.24], [-2.21, 3.1, 10.43], [-3.43, 10.79, 10.75], [-3.7, 4.56, 10.87], [-1.58, 7.26, 11.03], [2.29, 7.73, 11.14], [-3.08, 8.71, 11.47], [0.3, 7.68, 11.66], [-4.97, 11.99, 11.87], [-4.71, 5.98, 12.13], [-4.2, 3.53, 12.58], [-2.83, 10.95, 12.84], [-1.96, 1.9, 13.07], [-1.65, 7.53, 13.25], [0.25, 8.5, 13.61], [-3.14, 8.99, 13.7], [-5.16, 4.95, 13.85], [-4.37, 12.15, 13.93], [-6.65, 6.42, 14.29], [-3.26, 5.34, 14.47], [-1.29, 9.7, 14.7], [-4.1, 10.42, 14.96], [-3.59, 7.94, 15.39], [0.85, 8.66, 15.65], [-8.61, 6.31, 15.88], [-5.22, 5.24, 16.06], [-3.32, 6.2, 16.42], [-6.71, 6.7, 16.51], [-1.48, 2.66, 16.66], [-0.69, 9.86, 16.74], [-2.97, 4.12, 17.1], [-2.66, 9.75, 17.28], [2.4, 7.41, 17.51], [-0.42, 8.12, 17.77], [-7.17, 5.65, 18.2], [-5.8, 13.07, 18.46], [-4.93, 4.02, 18.69], [-1.54, 2.94, 18.87], [-2.72, 10.62, 19.23], [-3.03, 4.4, 19.32], [-0.88, 7.07, 19.47], [-1.18, 0.86, 19.55], [-2.36, 8.53, 19.91], [1.03, 7.46, 20.09], [-4.26, 11.82, 20.32], [-3.99, 5.83, 20.58], [-3.48, 3.38, 21.05], [-2.12, 10.78, 21.31], [-1.23, 1.67, 21.53], [-0.94, 7.35, 21.72], [0.96, 8.34, 22.0], [-2.43, 8.81, 22.11], [-4.49, 4.79, 22.27], [-7.84, 5.27, 22.38], [-5.99, 6.25, 22.75], [-2.59, 5.24, 22.94], [-0.58, 9.54, 23.16], [-3.46, 10.2, 23.37], [-2.73, 7.81, 23.89], [-2.58, 1.79, 24.02], [-7.87, 5.94, 24.53], [-4.59, 5.06, 24.55], [-5.74, 12.67, 24.83], [-5.96, 6.7, 24.91], [-3.75, 9.21, 25.1], [-4.23, 2.94, 25.15], [-2.4, 3.92, 25.67], [-1.99, 9.74, 25.86], [3.18, 7.25, 25.9], [0.33, 7.96, 26.17], [1.15, 5.09, 46.73], [-6.62, 12.03, 46.01], [-1.16, 1.49, 46.38], [-6.22, 12.82, 43.42], [-0.73, 2.18, 43.66], [-1.41, 4.92, 43.58], [-0.57, 2.45, 40.73], [-8.17, 9.68, 40.68], [1.45, 5.72, 40.61], [-8.06, 9.84, 37.81], [1.56, 5.89, 37.75], [0.85, 8.64, 37.69], [1.67, 6.05, 34.89], [-10.11, 6.57, 34.83], [-0.48, 2.61, 34.76], [-9.93, 6.91, 31.87], [-0.35, 2.86, 32.01], [-1.01, 5.65, 32.12], [0.13, 3.61, 28.99], [-7.47, 10.96, 29.5], [1.95, 6.8, 28.89], [-2.3, 7.32, 46.73], [0.27, 7.56, 46.01], [-4.6, 3.72, 46.38], [0.68, 8.35, 43.42], [-4.18, 4.41, 43.66], [-4.85, 7.16, 43.58], [-4.02, 4.69, 40.73], [-1.28, 5.2, 40.68], [-1.99, 7.95, 40.61], [-1.17, 5.37, 37.81], [-1.88, 8.12, 37.75], [-2.59, 10.87, 37.69], [-1.77, 8.29, 34.89], [-3.22, 2.1, 34.83], [-3.93, 4.85, 34.76], [-3.1, 2.4, 31.9], [-3.82, 5.09, 31.98], [-4.39, 7.95, 32.1], [-3.37, 5.87, 29.07], [-0.67, 6.34, 29.62], [-1.39, 8.92, 28.81], [-5.74, 9.56, 46.73], [-3.17, 9.79, 46.01], [-8.05, 5.96, 46.38], [-2.77, 10.59, 43.42], [-7.62, 6.65, 43.66], [-8.3, 9.39, 43.58], [-7.46, 6.92, 40.73], [-4.73, 7.44, 40.68], [-5.44, 10.19, 40.61], [-4.62, 7.61, 37.81], [-5.33, 10.36, 37.75], [-6.04, 13.11, 37.69], [-5.22, 10.53, 34.89], [-6.66, 4.33, 34.83], [-7.37, 7.08, 34.76], [-6.54, 4.68, 31.87], [-7.21, 7.44, 32.07], [-7.87, 10.23, 32.04], [-6.77, 8.09, 29.13], [-4.01, 8.76, 29.62], [-4.86, 11.2, 28.76]], "relaxed_positions_A": [[-4.29, 8.12, 7.03], [-7.19, 8.81, 7.29], [-2.01, 6.27, 7.35], [1.47, 5.43, 7.55], [3.31, 6.42, 7.98], [-7.52, 6.84, 8.04], [-5.31, 9.34, 8.22], [1.73, 3.39, 8.31], [-6.69, 10.98, 8.63], [-0.32, 3.4, 8.68], [-5.61, 7.57, 9.16], [-8.55, 8.25, 9.29], [-0.54, 5.86, 9.81], [3.81, 6.52, 10.01], [1.66, 4.09, 10.24], [-5.29, 9.81, 10.43], [-0.35, 4.08, 10.75], [-6.78, 11.27, 10.87], [-8.84, 7.26, 11.03], [-4.97, 7.73, 11.14], [-0.0, 2.0, 11.47], [-6.95, 7.68, 11.66], [-1.89, 5.28, 11.87], [2.54, 5.98, 12.13], [-7.28, 10.24, 12.58], [0.25, 4.25, 12.84], [-5.04, 8.6, 13.07], [-8.91, 7.53, 13.25], [-7.01, 8.5, 13.61], [-0.06, 2.28, 13.7], [2.09, 4.95, 13.85], [-1.29, 5.45, 13.93], [0.61, 6.42, 14.29], [-6.34, 12.05, 14.47], [1.79, 2.99, 14.7], [-1.02, 3.71, 14.96], [-0.51, 1.23, 15.39], [-6.41, 8.66, 15.65], [-1.35, 6.31, 15.88], [2.04, 5.24, 16.06], [-6.4, 12.91, 16.42], [0.55, 6.7, 16.51], [-4.56, 9.37, 16.66], [-7.94, 9.86, 16.74], [-6.05, 10.83, 17.1], [0.42, 3.05, 17.28], [-4.86, 7.41, 17.51], [-7.68, 8.12, 17.77], [0.09, 5.65, 18.2], [-2.72, 6.36, 18.46], [2.33, 4.02, 18.69], [-4.62, 9.65, 18.87], [0.36, 3.91, 19.23], [-6.11, 11.11, 19.32], [-8.13, 7.07, 19.47], [-4.26, 7.56, 19.55], [0.72, 1.83, 19.91], [-6.23, 7.46, 20.09], [-1.18, 5.11, 20.32], [3.27, 5.83, 20.58], [-6.51, 10.1, 21.02], [0.95, 4.1, 21.28], [-4.31, 8.42, 21.49], [-8.2, 7.33, 21.68], [-6.31, 8.36, 22.05], [0.69, 2.11, 22.14], [2.78, 4.72, 22.32], [-0.57, 5.28, 22.38], [1.29, 6.24, 22.77], [-5.67, 11.94, 22.94], [-7.84, 9.52, 23.06], [-0.39, 3.51, 23.34], [0.26, 1.09, 23.84], [-5.5, 8.46, 23.95], [-0.62, 5.97, 24.51], [2.67, 5.04, 24.63], [-2.68, 5.98, 24.82], [1.28, 6.68, 24.9], [-0.77, 2.5, 25.05], [-7.44, 9.94, 25.94], [-5.29, 10.69, 25.64], [0.84, 3.08, 25.95], [-4.06, 7.24, 25.91], [-6.91, 8.0, 26.19], [-1.21, 1.41, 7.03], [0.07, 8.81, 7.29], [-9.27, 6.27, 7.35], [-5.79, 5.43, 7.55], [-3.95, 6.42, 7.98], [-0.26, 6.84, 8.04], [-2.23, 2.63, 8.22], [-1.34, 10.1, 8.31], [-3.61, 4.27, 8.63], [-3.4, 10.11, 8.68], [1.65, 7.57, 9.16], [-1.29, 8.25, 9.29], [-7.8, 5.86, 9.81], [-3.44, 6.52, 10.01], [-5.6, 4.09, 10.24], [-2.21, 3.1, 10.43], [-3.43, 10.79, 10.75], [-3.7, 4.56, 10.87], [-1.58, 7.26, 11.03], [2.29, 7.73, 11.14], [-3.08, 8.71, 11.47], [0.3, 7.68, 11.66], [-4.97, 11.99, 11.87], [-4.71, 5.98, 12.13], [-4.2, 3.53, 12.58], [-2.83, 10.95, 12.84], [-1.96, 1.9, 13.07], [-1.65, 7.53, 13.25], [0.25, 8.5, 13.61], [-3.14, 8.99, 13.7], [-5.16, 4.95, 13.85], [-4.37, 12.15, 13.93], [-6.65, 6.42, 14.29], [-3.26, 5.34, 14.47], [-1.29, 9.7, 14.7], [-4.1, 10.42, 14.96], [-3.59, 7.94, 15.39], [0.85, 8.66, 15.65], [-8.61, 6.31, 15.88], [-5.22, 5.24, 16.06], [-3.32, 6.2, 16.42], [-6.71, 6.7, 16.51], [-1.48, 2.66, 16.66], [-0.69, 9.86, 16.74], [-2.97, 4.12, 17.1], [-2.66, 9.75, 17.28], [2.4, 7.41, 17.51], [-0.42, 8.12, 17.77], [-7.17, 5.65, 18.2], [-5.8, 13.07, 18.46], [-4.93, 4.02, 18.69], [-1.54, 2.94, 18.87], [-2.72, 10.62, 19.23], [-3.03, 4.4, 19.32], [-0.88, 7.07, 19.47], [-1.18, 0.86, 19.55], [-2.36, 8.53, 19.91], [1.03, 7.46, 20.09], [-4.26, 11.82, 20.32], [-3.99, 5.83, 20.58], [-3.5, 3.38, 21.03], [-2.12, 10.79, 21.28], [-1.24, 1.72, 21.49], [-0.93, 7.35, 21.7], [0.97, 8.35, 21.99], [-2.44, 8.81, 22.12], [-4.5, 4.81, 22.28], [-7.84, 5.29, 22.38], [-5.99, 6.26, 22.71], [-2.59, 5.25, 22.92], [-0.57, 9.55, 23.14], [-3.4, 10.23, 23.36], [-2.7, 7.81, 23.87], [-2.64, 1.78, 24.0], [-7.87, 6.06, 24.47], [-4.6, 5.1, 24.52], [-5.73, 12.67, 24.83], [-5.96, 6.8, 24.9], [-3.79, 9.25, 25.09], [-4.26, 2.95, 25.14], [-2.45, 3.92, 25.65], [-1.99, 9.79, 25.87], [3.14, 7.25, 25.9], [0.32, 7.97, 26.16], [1.27, 5.2, 46.65], [-6.5, 12.14, 45.94], [-1.03, 1.6, 46.31], [-6.09, 12.93, 43.35], [-0.61, 2.29, 43.59], [-1.28, 5.04, 43.51], [-0.45, 2.57, 40.66], [-8.05, 9.79, 40.61], [1.58, 5.83, 40.54], [-7.94, 9.96, 37.74], [1.69, 6.0, 37.68], [0.98, 8.75, 37.62], [1.8, 6.17, 34.81], [-9.99, 6.68, 34.76], [-0.36, 2.72, 34.69], [-9.86, 6.89, 31.88], [-0.15, 2.88, 31.77], [-0.98, 5.62, 32.03], [-0.08, 3.59, 28.81], [-7.38, 10.58, 27.7], [2.05, 6.71, 28.68], [-2.17, 7.44, 46.65], [0.4, 7.67, 45.94], [-4.48, 3.84, 46.31], [0.8, 8.46, 43.35], [-4.06, 4.53, 43.59], [-4.73, 7.27, 43.51], [-3.89, 4.8, 40.66], [-1.16, 5.32, 40.61], [-1.87, 8.07, 40.54], [-1.05, 5.48, 37.74], [-1.76, 8.24, 37.68], [-2.47, 10.98, 37.62], [-1.65, 8.4, 34.81], [-3.09, 2.21, 34.76], [-3.8, 4.96, 34.69], [-2.99, 2.39, 31.87], [-3.75, 5.1, 31.67], [-4.32, 7.89, 32.07], [-3.2, 5.9, 28.92], [-0.44, 6.28, 29.47], [-1.23, 8.92, 28.78], [-5.62, 9.67, 46.65], [-3.05, 9.91, 45.94], [-7.92, 6.07, 46.31], [-2.65, 10.7, 43.35], [-7.5, 6.76, 43.59], [-8.17, 9.51, 43.51], [-7.34, 7.04, 40.66], [-4.61, 7.55, 40.61], [-5.31, 10.3, 40.54], [-4.49, 7.72, 37.74], [-5.21, 10.47, 37.68], [-5.92, 13.22, 37.62], [-5.09, 10.64, 34.81], [-6.54, 4.45, 34.76], [-7.25, 7.2, 34.69], [-6.49, 4.68, 31.86], [-7.18, 7.6, 31.91], [-7.87, 10.16, 31.7], [-6.42, 7.88, 29.05], [-3.89, 8.92, 29.58], [-4.56, 11.21, 28.52]], "largest_force_eV_per_A": 0.103}, "notes_on_the_results": {"warnings": ["The joined cell has rearranged, moving an atom of O in Cs₂O by 1.3 Å, and another search could end elsewhere."]}, "run_times": ["structure search with the learned potential PET-MAD and D3 (231 atoms): 426 s on 16 vCPUs (Intel Xeon).", "r²SCAN+rVV10 potentials and edges of a bulk crystal in our DFT code, 2 runs (3 to 12 atoms): 3 to 13 s each on 16 vCPUs (AMD EPYC).", "HSE06 band edges of a bulk crystal in our DFT code, 2 runs (3 to 12 atoms): 9 to 13 s each on 16 vCPUs (AMD EPYC, Intel Xeon).", "r²SCAN+rVV10 relaxation of a slab in our DFT code, 3 runs (63 to 231 atoms): 74 to 2,061 s each on 16 vCPUs (AMD EPYC).", "r²SCAN+rVV10 single point of a slab in our DFT code, 3 runs (63 to 231 atoms): 66 to 654 s each on 16 vCPUs (AMD EPYC, Intel Xeon)."]}